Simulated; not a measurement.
{"formula": "Ba3GdTiS6", "space_group": "R-3c", "property": "band gap", "method": {"name": "HSE06, without phonons or spin–orbit coupling", "program": "dft", "known_error": "In our tests on 44 magnetic insulators of 3d metals, HSE06 missed the measured gap, mostly an edge of absorption, by 0.7 eV on average, and was usually too wide."}, "notes": ["HSE06's band edges were sought on its k-mesh, at points where the ground state's bands lie at or near their edges, and where its own levels pointed to a narrower gap. So a place that symmetry doesn't fix is usually taken from those bands, and is only rough.", "HSE06 can hold up moments and open a false gap in a compound that is really a metal, as many with one d electron or a mixed valence are.", "HSE06 with spin–orbit coupling isn't set up here for magnets.", "Coordinates of k are in the reciprocal axes of the conventional cell.", "The remaining notes are on the crystal's structure and ground state.", "r²SCAN+rVV10 can choose the wrong magnetic order, or give one to a crystal that really has none."], "caution": "The crystal's structure or ground state is in some doubt; see the notes after the results.", "values": {"band_gap_eV": 1.99, "gap_type": "indirect", "valence_top_at": "near k = (0, 0.01, 0.49)", "conduction_bottom_at": "zone-boundary point k = (0.5, 0.5, 0)", "least_direct_gap_eV": 2.11, "least_direct_gap_at": "Γ", "band_gap_with_spin_orbit_eV": null}, "structure": {"cell": {"a": 12.049, "c": 13.559}, "sites": [["Ba", "18e", 0.3747, 0, 0.25], ["Gd", "6a", 0, 0, 0.25], ["Ti", "6b", 0, 0, 0], ["S", "36f", 0.0248, 0.1787, 0.3889]], "relaxed_in": "r²SCAN+rVV10", "starting_structure": "a guess, made by putting other elements into another crystal's structure, and relaxing or resizing it with learned potentials"}, "ground_state": {"method": "r²SCAN+rVV10", "program": "dft", "energy_above_hull_meV_per_atom": 0, "band_gap_eV": 0.61, "magnetic_order": "antiferromagnetic", "kind_of_order_is_decided_in_this_method": false}, "notes_on_the_results": {"notes": ["The remaining notes are on the crystal's structure and ground state.", "The magnetic order is undecided, since the lowest states are too close to rank with confidence."]}, "run_times": {"this_property": ["HSE06 single point with band energies (22 atoms, 3×3×3 k-mesh, bands at 5 k-points, spin-polarised): 3.0 min on 16 vCPUs (Intel Xeon)."]}}